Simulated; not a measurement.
{"property": "cleavage with guests", "host": "TiN", "host_structure": "rock-salt", "plane": "(1 0 0)", "guest": "F on N sites", "coverage": "2.79 per nm², which is 1 in 4 of the plane's own cells", "series": ["The cleavage of rock-salt TiN on (1 0 0), with guests on N sites, 1 in 4 cells", "The cleavage of rock-salt TiN on (1 0 0), with F on N sites"], "definition": "The guests lie in an ordered sheet at the cut. The work of separation is the energy to part the crystal at a cut, per unit area, and so is the sum of the two new faces' energies. The rigid one moves the two sides apart with no atom relaxed, and the traction is its slope with the opening. The relaxed work's change for each guest is the guest's energy on the new face less that in the crystal, which is the segregation energy in Rice and Wang's theory of embrittlement. A negative one weakens the crystal. The number of guests is fixed, as in a fast fracture, and every cell is neutral. The relaxed work takes them from their lowest form in the crystal to their lowest on a face, and the rigid one parts the crystal as it has relaxed around them. The rigid values are those of one cut. The cut one layer further along, or one that leaves the guests on the other half, can be weaker. Other defects of the same atoms in the crystal, such as an interstitial guest beside a vacancy, weren't searched, and may be lower. The z axis is the plane's normal, so a slab's upper face is (1 0 0).", "method": "r²SCAN in VASP 6.6.1 (a patched build), on 48 sites that are 12.7 Å thick, in a cell of 5.98 × 5.98 Å, with about 12.5 Å of vacuum once they're apart. The learned potential PET-MAD ranked the plane's cuts, of which r²SCAN's lowest was taken, and searched the clean faces for a reconstruction in this cell. It then relaxed the guest from the faces' outermost N sites, and from each sort of N site in the crystal, in 22 relaxations. r²SCAN relaxed the lowest forms, and every value and structure here is DFT's. In the crystal the plane's lattice and the cell's lean were held, and its height relaxed on the coarser mesh, so the traction at no opening isn't quite zero. The guest was given no moment of its own in its relaxations. In the guest's relaxations, the host's own atoms were given moments only on a face whose clean form has some. Proposed forms in which a layer peels off were left out, since in a metastable crystal they begin another phase. So were clean faces on which the search's heat or hard shakes had put an atom on another element's site, or sunk one metal below another, which takes diffusion. The slab's middle, with 16 of its atoms, was held as in the crystal. The rest was relaxed on 16 k-points, and the energy is on 49 k-points, with Methfessel–Paxton smearing of 0.2 eV and, where its faces differ, a dipole correction. A relaxation had that only if the slab has a gap and its two vacuum levels differ by over 1 eV. The closed cell has the same points in the plane, and its cut was opened by lengthening its third vector, with fewer points along that as it opens, which can move the curve's tail by up to 3% of the work. All values are from plane waves to 600 eV and the PAW datasets Ti_sv_GW, N_GW_new and F_GW_new. Stresses were corrected for the basis's Pulay stress. Moments, parallel on each face, were tried on any d elements among the atoms that lose bonds, and then also on any C or N that loses about three or more. A magnetic state is given if it's over 4 meV lower, so where moments are just setting in, a traction can be too high by a few per cent of the peak. PBEsol, RPBE and r²SCAN+rVV10 repeated the key energies, and the traction at r²SCAN's peak, as single points on its structures, strained to their own lattices, but for r²SCAN+rVV10, which is on r²SCAN's. The other functionals had the starting moments of r²SCAN's magnetic states, and tried no others. Bader's charges are from critic2. Neighbours are listed out to 2.58 Å, or to 1.22 times the nearest one's distance if that is more, and gaps are those on the k-mesh. There is no spin–orbit coupling, zero-point motion or temperature.", "known_errors": "Values of this sort haven't been checked against measurements. In a few tests, a finer k-mesh, a thicker slab or single points in a second code, our DFT code, moved a guest's change in the relaxed work by about 0.01 eV, or under 1% of its cell's work. A harder search of 9 random cases moved none by over 0.01 eV. Those forms are included, but a face, or a guest on a site, may have a lower one too. The changes in the rigid work and the traction depend far more on the guest's form, and on how it lies to the cut: with N in AlN, two equally low forms give the first as 0.0 and −1.0 eV. ", "change_in_the_relaxed_work_eV_per_guest": {"r2SCAN": -0.81, "PBEsol": -0.95, "RPBE": -0.93, "r2SCAN+rVV10": -0.84}, "agreement_on_that_change": "The methods agree on the sign. They span 0.14 eV, or 16% of their mean size.", "change_in_the_relaxed_work_percent": {"r2SCAN": -12.2, "PBEsol": -14.4, "RPBE": -19.9, "r2SCAN+rVV10": -10.5}, "change_in_the_rigid_work_eV_per_guest": {"r2SCAN": -0.65, "PBEsol": -0.64, "RPBE": -0.61, "r2SCAN+rVV10": -0.7}, "change_in_the_peak_traction_percent": {"r2SCAN": -8.9, "PBEsol": -9.0, "RPBE": -10.8, "r2SCAN+rVV10": -8.4}, "agreement_on_the_traction's_change": "The methods agree on the sign. They span 2.4 percentage points, or 26% of their mean size.", "relaxed_work_of_separation_J_per_m2": {"with_guests": {"r2SCAN": 2.6, "PBEsol": 2.55, "RPBE": 1.637, "r2SCAN+rVV10": 3.2}, "clean": {"r2SCAN": 2.96, "PBEsol": 2.98, "RPBE": 2.04, "r2SCAN+rVV10": 3.58}}, "peak_traction_GPa": {"with_guests": {"r2SCAN": 29.2, "PBEsol": 30.5, "RPBE": 24.0, "r2SCAN+rVV10": 31.1}, "clean": {"r2SCAN": 32.0, "PBEsol": 33.5, "RPBE": 26.9, "r2SCAN+rVV10": 34.0}}, "cut": {"bonds_broken_in_the_cell": "8 Ti–N of 2.12 Å", "outermost_atoms": "4 Ti + 4 N on both faces", "gap_between_its_atomic_planes_ang": 2.12}, "perfect_crystal_r2SCAN": {"space_group": "Fm-3m (225)", "conventional_cell_to_which_the_indices_refer": {"a_ang": 4.231}, "atoms": [{"element": "Ti", "neighbours_ang": "6 N at 2.116", "bader_charge_e": 1.83}, {"element": "N", "neighbours_ang": "6 Ti at 2.116", "bader_charge_e": -1.83}]}, "guest_in_the_crystal_r2SCAN": {"distance_from_the_cut's_middle_ang": 1.06, "neighbours_ang": "4 Ti at 2.278, 2 Ti at 2.342", "bader_charge_e": -0.89, "expansion_along_the_normal_on_the_coarser_mesh_ang": 0.08, "that_on_the_finer_mesh_estimated_from_its_remaining_stress_ang": 0.04, "starts_on_the_coarser_mesh": [{"start": "one of the search's", "ended": "as the one given"}], "structure": {"cell_ang": [[5.984, 0.0, 0.0], [0.0, 5.984, 0.0], [0.0, 0.0, 12.771]], "atoms_ang": ["Ti 2.992 2.992 1.060", "N -1.477 1.515 1.051", "Ti 4.483 4.493 3.196", "N 0.000 2.992 3.243", "Ti 5.984 5.984 5.321", "N 1.502 4.494 5.321", "Ti 7.486 7.475 7.446", "N 2.992 5.984 7.436", "Ti 8.976 8.976 9.583", "N 4.507 7.499 9.592", "Ti 10.357 10.587 11.707", "Ti 2.992 5.984 1.086", "N -1.477 4.469 1.051", "Ti 4.483 7.475 3.196", "N 0.000 5.984 3.197", "Ti 5.984 8.976 5.321", "N 1.502 7.474 5.321", "Ti 7.486 10.478 7.446", "N 2.992 8.976 7.446", "Ti 8.976 11.968 9.557", "N 4.507 10.453 9.592", "Ti 10.357 13.349 11.707", "N 5.984 11.968 11.707", "Ti 5.984 2.992 1.277", "N 1.477 1.515 1.051", "Ti 7.486 4.493 3.196", "N 2.992 2.992 3.197", "Ti 8.976 5.984 5.321", "N 4.482 4.494 5.321", "Ti 10.467 7.475 7.446", "N 5.984 5.984 7.446", "Ti 11.968 8.976 9.365", "N 7.461 7.499 9.592", "Ti 13.579 10.587 11.707", "N 8.976 8.976 11.707", "Ti 5.984 5.984 1.060", "N 1.477 4.469 1.051", "Ti 7.486 7.475 3.196", "N 2.992 5.984 3.206", "Ti 8.976 8.976 5.321", "N 4.482 7.474 5.321", "Ti 10.467 10.478 7.446", "N 5.984 8.976 7.400", "Ti 11.968 11.968 9.583", "N 7.461 10.453 9.592", "Ti 13.579 13.349 11.707", "N 8.976 11.968 11.707", "F 5.984 8.976 11.707"]}}, "guest_on_a_face_r2SCAN": {"face": "upper", "height_over_the_host's_outermost_atom_ang": 0.82, "neighbours_ang": "1 Ti at 2.386, 2 Ti at 2.414, 1 Ti at 2.442", "bader_charge_e": -0.87, "work_function_eV": {"upper_face": 2.96, "lower_face": 2.76}, "starts_on_the_coarser_mesh": [{"start": "one of the search's", "ended": "as the one given"}], "structure": {"cell_ang": [[5.984, 0.0, 0.0], [0.0, 5.984, 0.0], [0.0, 0.0, 23.1]], "atoms_ang": ["Ti 2.992 2.992 6.378", "N -1.495 1.496 6.206", "Ti 4.486 4.490 8.385", "N 0.000 2.992 8.362", "Ti 5.984 5.984 10.481", "N 1.496 4.488 10.481", "Ti 7.481 7.480 12.597", "N 2.992 5.984 12.597", "Ti 8.977 8.977 14.708", "N 4.488 7.480 14.723", "Ti 10.426 10.521 16.718", "Ti 2.992 5.984 6.377", "N -1.495 4.487 6.206", "Ti 4.486 7.478 8.385", "N 0.000 5.984 8.364", "Ti 5.984 8.976 10.481", "N 1.496 7.480 10.481", "Ti 7.481 10.472 12.597", "N 2.992 8.976 12.597", "Ti 8.976 11.967 14.656", "N 4.489 10.472 14.723", "Ti 10.424 13.415 16.716", "N 5.984 11.972 16.927", "Ti 5.984 2.992 6.378", "N 1.496 1.496 6.206", "Ti 7.483 4.490 8.385", "N 2.992 2.992 8.364", "Ti 8.977 5.984 10.481", "N 4.488 4.488 10.481", "Ti 10.473 7.480 12.597", "N 5.984 5.984 12.597", "Ti 11.969 8.976 14.605", "N 7.481 7.480 14.723", "Ti 13.511 10.519 16.720", "N 8.980 8.976 16.927", "Ti 5.984 5.984 6.378", "N 1.496 4.487 6.206", "Ti 7.483 7.478 8.385", "N 2.992 5.984 8.361", "Ti 8.977 8.976 10.481", "N 4.488 7.480 10.481", "Ti 10.473 10.472 12.597", "N 5.984 8.976 12.597", "Ti 11.970 11.968 14.708", "N 7.480 10.472 14.724", "Ti 13.514 13.418 16.718", "N 8.976 11.968 16.844", "F 6.005 8.996 17.748"]}}, "clean_slab_r2SCAN": {"work_function_eV": 2.76, "largest_move_from_the_crystal's_sites_ang": 0.13}, "rigid_opening_with_guests_r2SCAN": {"columns": ["opening_ang", "energy_J_per_m2", "traction_GPa"], "rows": ["0 | 0.0 | 0.33", "0.25 | 0.433 | 27.0", "0.38 | 0.804 | 29.2", "0.45 | 1.009 | 28.8", "0.65 | 1.554 | 24.8", "0.9 | 2.078 | 17.9", "1.4 | 2.686 | 7.41", "2.2 | 3.041 | 2.5", "apart | 3.353 | –"]}, "rigid_opening_clean_r2SCAN": {"columns": ["opening_ang", "energy_J_per_m2", "traction_GPa"], "rows": ["0 | 0.0 | -0.44", "0.25 | 0.461 | 29.4", "0.38 | 0.867 | 32.0", "0.45 | 1.091 | 31.7", "0.65 | 1.693 | 27.5", "0.9 | 2.293 | 19.7", "1.4 | 2.967 | 8.1", "2.2 | 3.341 | 2.48", "apart | 3.642 | –"]}, "run_times": ["r²SCAN relaxation of the crystal, in VASP (2 atoms): 165 s on 16 vCPUs (AMD EPYC).", "a search of cuts and their faces on the learned potential PET-MAD (12 atoms): 107 s on 16 vCPUs (AMD EPYC).", "r²SCAN relaxation of a slab, in VASP (12 atoms): 545 s on 16 vCPUs (AMD EPYC).", "r²SCAN trial of moments, in VASP (12 atoms): 229 s on 16 vCPUs (AMD EPYC).", "r²SCAN relaxation of a slab, from a shake, in VASP (12 atoms): 554 s on 16 vCPUs (AMD EPYC).", "a search of faces in a wider cell on the learned potential PET-MAD (48 atoms): 321 s on 16 vCPUs (Intel Xeon).", "r²SCAN relaxation of a slab, in VASP, 2 runs (48 atoms): 872 to 4,986 s each on 32 vCPUs (AMD EPYC, Intel Xeon).", "r²SCAN trial of moments, in VASP (48 atoms): 2,913 s on 32 vCPUs (Intel Xeon).", "r²SCAN relaxation of a slab, from a shake, in VASP (48 atoms): 5,704 s on 32 vCPUs (AMD EPYC).", "a search of a guest's sites on the learned potential PET-MAD (48 atoms): 95 s on 16 vCPUs (Intel Xeon).", "r²SCAN single point of the closed cell, in VASP, 3 runs (48 atoms): 550 to 1,083 s each on 32 vCPUs (AMD EPYC, Intel Xeon).", "r²SCAN single point of a slab, in VASP, 4 runs (48 atoms): 1,246 to 4,008 s each on 32 vCPUs (AMD EPYC, Intel Xeon).", "r²SCAN single point of a partly opened cut, in VASP, 14 runs (48 atoms): 749 to 1,964 s each on 32 vCPUs (AMD EPYC, Intel Xeon).", "PBEsol relaxation of the crystal, in VASP (2 atoms): 27 s on 16 vCPUs (AMD EPYC).", "PBEsol single point of the closed cell, in VASP, 2 runs (48 atoms): 697 to 704 s each on 32 vCPUs (AMD EPYC).", "PBEsol single point of a slab, in VASP, 4 runs (48 atoms): 696 to 1,461 s each on 32 vCPUs (AMD EPYC).", "PBEsol single point of a partly opened cut, in VASP, 2 runs (48 atoms): 617 to 935 s each on 32 vCPUs (AMD EPYC, Intel Xeon).", "RPBE relaxation of the crystal, in VASP (2 atoms): 20 s on 16 vCPUs (AMD EPYC).", "RPBE single point of the closed cell, in VASP, 2 runs (48 atoms): 775 to 833 s each on 32 vCPUs (AMD EPYC).", "RPBE single point of a slab, in VASP, 4 runs (48 atoms): 942 to 1,613 s each on 32 vCPUs (AMD EPYC).", "RPBE single point of a partly opened cut, in VASP, 2 runs (48 atoms): 814 to 990 s each on 32 vCPUs (AMD EPYC).", "r²SCAN+rVV10 single point of the closed cell, in VASP, 2 runs (48 atoms): 923 to 1,089 s each on 32 vCPUs (AMD EPYC).", "r²SCAN+rVV10 single point of a slab, in VASP, 4 runs (48 atoms): 1,050 to 2,250 s each on 32 vCPUs (AMD EPYC).", "r²SCAN+rVV10 single point of a partly opened cut, in VASP, 2 runs (48 atoms): 1,072 to 1,867 s each on 32 vCPUs (AMD EPYC).", "r²SCAN relaxation of the crystal with its guest, in VASP (48 atoms): 4,558 s on 32 vCPUs (AMD EPYC)."]}